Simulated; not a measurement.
{"material": "CaF₂ on Si(111)", "what": "A dielectric film's permittivity, and the inverse capacitance of its ideal interface, calculated in r²SCAN+rVV10", "check_against_measurements": "Neither the interface capacitance nor the permittivity was checked against measurements on such a channel. On six capacitors the same method's interface capacitance failed its check, doing worse than guessing. So it is only this model interface's, and shouldn't be taken for a real device's.", "starting_cell": "The slab has 30 Å of Si(111), at r²SCAN's lattice constant (a = 5.444 Å), under 14 Å of CaF₂. The CaF₂ is stretched by 0.1% in the plane. It is a (111) film of the fluorite structure, turned by 180° against the silicon (type B). Its first trilayer lacks its lower F, so Ca meets Si, over the atoms of the second Si plane (T4 sites). That was the lowest in r²SCAN of six such stackings, by 0.03 eV for each Ca at the interface. The film ends in F, and hydrogen closes the silicon's back. It was relaxed in r²SCAN with its top free. Two dozen coolings of 3 ps with the learned potential PET-MAD, which began at 700 to 1900 K, reached no lower structure. Those r²SCAN runs were in the DFT code. The runs that made it aren't among those below.", "relaxation": "r²SCAN+rVV10 in the DFT code relaxed that cell again, to 0.01 eV/Å, on r²SCAN's lattice, at which it leaves the channel in slight tension (about 0.6% in Ge), with no spin and with only its lowest 3 Å held. No atom moved more than 0.17 Å. It wasn't searched for unstable modes.", "warnings": ["The channel is only about 2 to 3 nm thick, so it is a quantum well and not a wafer's inversion layer. The inverse capacitance includes the carriers' depth in it, and so depends on its thickness, on their sign and density, and on whether the interface holds them. In many such cells they spread through the whole well.", "The k-mesh is too coarse to resolve the subbands away from Γ, or any other valleys, and there is no spin–orbit coupling. Neither effect was tested."], "definitions": "The permittivity is along the film's normal. For a film of thickness t, 1/C per area is t/(ε ε₀) plus this one interface's inverse capacitance, and a capacitor's other interface adds its own. t counts from an arbitrary plane between the two sides, at the height 38.18 Å in the structure below, and each Å by which that plane is moved into the film adds 11.29/ε m²/F. A negative value only means that the film acts thinner than t. The added oxide thickness is the same quantity in Å of SiO₂. The channel's quantum capacitance is left out, and is a further term in series, which can be far larger.", "with_relaxed_ions": {"method": "r²SCAN+rVV10, on 4×4 k-points with 0.026 eV of Fermi–Dirac smearing. A charged sheet over the film draws in 3×10¹² holes per cm², and the values come from a straight line through the potential's change in the film. The ions relax in its field, at 0 K, with the film free along its normal and in shear but clamped in its plane. Constant forces cancel those that the first relaxation left.", "program": "The DFT code (PAW, 500 eV)", "known_error": "The inverse capacitance depends on the model by several m²/F. Two of CaF₂ on Si(111), with 20 and 30 Å of Si, differ by 3.2. Four of SiO₂ on Si(001), with different bonding, were nearly 5 apart in a trial, which missed our bar of 2.9. The permittivity's error is unknown here. In thicker, unstrained crystalline films on metals it was a median of 4% from measurements, but four of five above 30 were 18 to 110% too high.", "errors_from_the_lines_bend_and_any_leak_alone": {"permittivity": 0.06, "inverse_capacitance_m2_per_F": 0.1}, "static_permittivity": 6.85, "inverse_interface_capacitance_m2_per_F": 9.0, "added_oxide_thickness_A": 3.1}, "with_frozen_ions": {"method": "r²SCAN+rVV10, on 4×4 k-points with 0.026 eV of Fermi–Dirac smearing. A charged sheet over the film draws in 3×10¹² holes per cm², and the values come from a straight line through the potential's change in the film. The ions are frozen.", "program": "The DFT code (PAW, 500 eV)", "known_error": "The inverse capacitance depends on the model by several m²/F. Two of CaF₂ on Si(111), with 20 and 30 Å of Si, differ by 3.2. Four of SiO₂ on Si(001), with different bonding, were nearly 5 apart in a trial, which missed our bar of 2.9. The permittivity's error is unknown here. In thicker, unstrained crystalline films on metals it was 5% too high on average.", "errors_from_the_lines_bend_and_any_leak_alone": {"permittivity": 0.01, "inverse_capacitance_m2_per_F": 0.2}, "electronic_permittivity": 2.21, "inverse_interface_capacitance_m2_per_F": 5.9, "added_oxide_thickness_A": 2.0}, "structure": {"about": "As relaxed above.", "cell_in_the_plane_A": [[7.699, 0.0], [-3.85, 6.668]], "symbols": "Si Si Si Si Si Si Si Si Si Si Si Si Si Si Si Si Si Si Si Si Si Si Si Si Si Si Si Si Si Si Si Si Si Si Si Si Si Si Si Si Si Si Si Si Si Si Si Si Si Si Si Si Si Si Si Si Si Si Si Si Si Si Si Si Si Si Si Si Si Si Si Si Si Si Si Si Si Si Si Si H H H H Ca Ca Ca Ca F F F F F F F F Ca Ca Ca Ca F F F F F F F F Ca Ca Ca Ca F F F F F F F F Ca Ca Ca Ca F F F F F F F F Ca Ca Ca Ca F F F F", "positions_A": "3.85 6.67 37.09; 1.92 3.33 37.09; 5.77 3.33 37.09; 0.00 6.67 37.09; 0.00 4.44 36.19; 3.85 4.44 36.19; 5.77 1.11 36.19; 1.92 1.11 36.19; 0.00 4.44 33.85; 3.85 4.44 33.85; 5.77 1.11 33.85; 1.92 1.11 33.85; 3.85 2.22 33.07; 1.92 5.56 33.07; -1.93 5.56 33.07; 0.00 2.22 33.07; 3.85 2.22 30.72; 1.92 5.56 30.72; -1.93 5.56 30.72; 0.00 2.22 30.72; 3.85 6.67 29.93; 1.92 3.33 29.93; 5.77 3.33 29.93; 0.00 6.67 29.93; 3.85 6.67 27.58; 1.92 3.33 27.58; 5.77 3.33 27.58; 0.00 6.67 27.58; 0.00 4.44 26.80; 3.85 4.44 26.80; 5.77 1.11 26.80; 1.92 1.11 26.80; 0.00 4.44 24.45; 3.85 4.44 24.45; 5.77 1.11 24.45; 1.92 1.11 24.45; 3.85 2.22 23.66; 1.92 5.56 23.66; -1.93 5.56 23.66; 0.00 2.22 23.66; 3.85 2.22 21.31; 1.92 5.56 21.31; -1.93 5.56 21.31; 0.00 2.22 21.31; 3.85 6.67 20.53; 1.92 3.33 20.53; 5.77 3.33 20.53; 0.00 6.67 20.53; 3.85 6.67 18.17; 1.92 3.33 18.17; 5.77 3.33 18.17; 0.00 6.67 18.17; 0.00 4.44 17.39; 3.85 4.44 17.39; 5.77 1.11 17.39; 1.92 1.11 17.39; 0.00 4.44 15.04; 3.85 4.44 15.04; 5.77 1.11 15.04; 1.92 1.11 15.04; 3.85 2.22 14.26; 1.92 5.56 14.26; -1.93 5.56 14.26; 0.00 2.22 14.26; 3.85 2.22 11.90; 1.92 5.56 11.90; -1.93 5.56 11.90; 0.00 2.22 11.90; 3.85 6.67 11.12; 1.92 3.33 11.12; 5.77 3.33 11.12; 0.00 6.67 11.12; 0.00 0.00 8.77; 1.92 3.33 8.77; -1.92 3.33 8.77; 3.85 0.00 8.77; 0.00 4.45 7.99; 3.85 4.45 7.99; 5.77 1.11 7.99; 1.92 1.11 7.99; 0.00 4.45 6.50; 3.85 4.45 6.50; 5.77 1.11 6.50; 1.92 1.11 6.50; 3.85 4.44 39.27; 1.92 1.11 39.27; 5.77 1.11 39.27; 0.00 4.44 39.27; 3.85 2.22 40.05; -1.93 5.56 40.05; 1.92 5.56 40.05; 0.00 2.22 40.05; 3.85 4.44 41.62; 1.92 1.11 41.62; 5.77 1.11 41.62; 0.00 4.44 41.62; 3.85 2.22 42.39; -1.93 5.56 42.39; 1.92 5.56 42.39; 0.00 2.22 42.39; -3.85 6.67 43.17; 1.92 3.33 43.17; -1.93 3.33 43.17; 0.00 6.67 43.17; 3.85 2.22 44.73; -1.93 5.56 44.73; 1.92 5.56 44.73; 0.00 2.22 44.73; -3.85 6.67 45.51; 1.92 3.33 45.51; -1.93 3.33 45.51; 0.00 6.67 45.51; 3.85 4.44 46.28; 1.92 1.11 46.28; 5.77 1.11 46.28; 0.00 4.44 46.28; -3.85 6.67 47.85; 1.92 3.33 47.85; -1.93 3.33 47.85; 0.00 6.67 47.85; 3.85 4.44 48.62; 1.92 1.11 48.62; 5.77 1.11 48.62; 0.00 4.44 48.62; 3.85 2.22 49.40; -1.93 5.56 49.40; 1.92 5.56 49.40; 0.00 2.22 49.40; 3.85 4.44 50.94; 1.92 1.11 50.94; 5.77 1.11 50.94; 0.00 4.44 50.94; 3.85 2.22 51.72; -1.93 5.56 51.72; 1.92 5.56 51.72; 0.00 2.22 51.72; 0.00 0.00 52.51; 1.92 3.33 52.51; -1.93 3.33 52.51; 3.85 0.00 52.51"}, "run_times": ["r²SCAN+rVV10 relaxation of the stack in the DFT code (140 atoms): 274 s on 16 vCPUs (AMD EPYC).", "r²SCAN+rVV10 gating of the stack with frozen ions in the DFT code (140 atoms): 544 s on 16 vCPUs (AMD EPYC).", "r²SCAN+rVV10 gating of the stack with relaxed ions in the DFT code (140 atoms): 774 s on 32 vCPUs (AMD EPYC)."]}